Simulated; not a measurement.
{"formula": "NbPd2Au2", "space_group": "C2/m", "property": "Bader charges", "method": {"name": "r²SCAN, with Bader's analysis of the density", "program": "our DFT code", "known_error": "In our tests on over 100 crystals, our DFT code's and VASP's mean charges of an element differed by 0.01 e in the median, and by about 0.3 e at most, in perchlorates, where our DFT code's match a calculation with all the electrons."}, "notes": ["A Bader charge is not an oxidation state: in a salt it's usually smaller, and in an alloy it also counts how the atoms share the space.", "Our own script averages the atoms' charges, and gives any maximum of the density on a bond between two like atoms of a non-metal or metalloid to those atoms.", "Electrons between the atoms, as in an electride, count as an atom's unless the density has a maximum there.", "The values leave out spin–orbit coupling."], "structure": {"cell": {"a": 8.929, "b": 3.947, "c": 6.363, "beta": 133.86}, "sites": [["Nb", "2a", 0, 0, 0], ["Pd", "4i", 0.3963, 0, 0.1873], ["Au", "4i", 0.2017, 0, 0.6025]], "relaxed_in": "r²SCAN", "starting_structure": "a guess, made by putting other elements into another crystal's structure, and relaxing or resizing it with learned potentials"}, "values": {"mean_charges_e": {"Nb": 1.57, "Pd": -0.3, "Au": -0.49}, "mean_basin_volumes_Å3": {"Nb": 12.8, "Pd": 15.9, "Au": 18.1}}, "ground_state": {"method": "r²SCAN", "program": "our DFT code", "energy_above_hull_meV_per_atom": 0, "magnetic_order": "none"}, "run_times": {"this_property": ["Our DFT code, r²SCAN single point with Bader charges (5 atoms, 1,215 k-points): 30 s on 4 vCPUs (AMD EPYC)."]}}